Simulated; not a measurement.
{"series": "Crystals of F, O and W", "what_changes": "the composition, and with it the structure", "about": "These values are gathered from the members' own records, and the series may have further members that aren't given here. A pair of members is compared in the methods that have both. The methods disagree on it if two put it in opposite orders, each by more than any stated margin, and it's otherwise too close to tell if one is within that margin. Signs are counted likewise. A percentage is null where the mean size is within the margin. Agreement between methods doesn't show that they're right.", "quantities": [{"quantity": "the static energy of formation from the elements, in eV an atom", "methods_and_checks": ["Plane-wave PAW DFT, with no Hubbard U or spin–orbit coupling. rev-vdW-DF2 made the structures, and the other functionals are single points on those. Each energy had a search for lower electronic states, and is extrapolated to no smearing. optB88-vdW is close kin to rev-vdW-DF2, so their agreement shows little, and RPBE has no dispersion, which leaves layered and molecular crystals strained or unbound. O is counted from the free molecule. F is counted from the free molecule. This sort of solid hasn't been checked against measurements here."], "members": [{"member": "WOF4 in I4 (79)", "rev-vdW-DF2": -2.689, "r²SCAN+rVV10": -2.814, "optB88-vdW": -2.773, "RPBE": -2.527}, {"member": "WO2F2 in Cmcm (63)", "rev-vdW-DF2": -2.537, "r²SCAN+rVV10": -2.64, "optB88-vdW": -2.633, "RPBE": -2.319}, {"member": "WOF3 in P2_12_12_1 (19)", "rev-vdW-DF2": -2.524, "r²SCAN+rVV10": -2.661, "optB88-vdW": -2.623, "RPBE": -2.303}], "agreement": {"margin": 0.01, "all methods": {"on_each_member's_sign": {"agree": 3, "disagree": 0}, "on_each_pair's_order": {"agree": 2, "disagree": 1}}, "r²SCAN+rVV10 against rev-vdW-DF2": {"on_each_member's_sign": {"agree": 3, "disagree": 0}, "on_each_pair's_order": {"agree": 2, "disagree": 1}, "mean_difference": -0.122, "mean_absolute_difference_as_percent_of_the_mean_size": 4.7, "mean_absolute_difference_in_changes_between_members_as_percent_of_their_mean_size": 20.6}, "optB88-vdW against rev-vdW-DF2": {"on_each_member's_sign": {"agree": 3, "disagree": 0}, "on_each_pair's_order": {"agree": 2, "disagree": 0, "too_close_to_tell": 1}, "mean_difference": -0.093, "mean_absolute_difference_as_percent_of_the_mean_size": 3.6, "mean_absolute_difference_in_changes_between_members_as_percent_of_their_mean_size": 9.1}, "RPBE against rev-vdW-DF2": {"on_each_member's_sign": {"agree": 3, "disagree": 0}, "on_each_pair's_order": {"agree": 3, "disagree": 0}, "mean_difference": 0.2, "mean_absolute_difference_as_percent_of_the_mean_size": 7.8, "mean_absolute_difference_in_changes_between_members_as_percent_of_their_mean_size": 35.8}}}]}